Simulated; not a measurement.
{"formula": "TaAgAl2", "space_group": "P4/mmm", "property": "Bader charges", "method": {"name": "r²SCAN, with Bader's analysis of the density", "program": "our DFT code", "known_error": "In our tests on over 100 crystals, our DFT code's and VASP's mean charges of an element differed by 0.01 e in the median, and by about 0.3 e at most, in perchlorates, where our DFT code's match a calculation with all the electrons."}, "notes": ["A Bader charge is not an oxidation state: in a salt it's usually smaller, and in an alloy it also counts how the atoms share the space.", "Our own script averages the atoms' charges, and gives any maximum of the density on a bond between two like atoms of a non-metal or metalloid to those atoms.", "Electrons between the atoms, as in an electride, count as an atom's unless the density has a maximum there.", "The values leave out spin–orbit coupling."], "structure": {"cell": {"a": 4.116, "c": 3.796}, "sites": [["Ta", "1a", 0, 0, 0], ["Ag", "1c", 0.5, 0.5, 0], ["Al", "2e", 0, 0.5, 0.5]], "relaxed_in": "r²SCAN", "starting_structure": "a guess, made by putting other elements into a known structure and scaling its cell"}, "values": {"mean_charges_e": {"Ta": -0.15, "Ag": -1.21, "Al": 0.68}, "mean_basin_volumes_Å3": {"Ta": 20.1, "Ag": 20.5, "Al": 11.8}}, "ground_state": {"method": "r²SCAN", "program": "our DFT code", "energy_above_hull_meV_per_atom": 137, "magnetic_order": "none"}, "run_times": {"this_property": ["Our DFT code, r²SCAN single point with Bader charges (4 atoms, 3,072 k-points): 16 s on 4 vCPUs (AMD EPYC)."]}}